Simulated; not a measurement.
{"series": "Co clusters on Si(100)-(2×1), with one F on each dimer atom", "what_changes": "the number of atoms", "about": "These values are gathered from the members' own records, and the series may have further members that aren't given here. A pair of members is compared in the methods that have both. The methods disagree on it if two put it in opposite orders, each by more than any stated margin, and it's otherwise too close to tell if one is within that margin. Signs are counted likewise. A percentage is null where the mean size is within the margin. Agreement between methods doesn't show that they're right.", "quantities": [{"quantity": "energy per atom over the bulk metal, in eV", "methods_and_checks": ["Slab DFT in our DFT code, on the lowest flat and heaped clusters that a search with learned potentials and DFT found. Each semilocal method relaxed those, and any hybrid's or VASP's values are single points. A positive binding is a gain. One that breaks or much stretches a bond of the slab counts as reacted, and is used only where no other was found, or where most clusters react. A cluster is heaped if an atom sits on top of others, or stands over 1.2 Å above one and clearly further from the slab, so an upright one counts. Any other is called flat, and can be tilted, puckered or even three-dimensional. Either may be a saddle. This method missed our own marks against measurements. In r²SCAN+rVV10, dimers' binding on metals had a median error of 47% (0.09 eV; always guessing the measured median gives 34%), too strong in 6 of 14, with the right sign in 10 of 11 changes over 0.1 eV. Lone atoms' binding, nearly all on metals, had a median error of 26% (0.53 eV; always guessing the measured median gives 15%), too strong in 21 of 26, with the right sign in 48 of 62 changes over 0.1 eV. Whether the flat cluster of six is the lower gave the observed wetting in 50 of 59 pairs, and wrongly said 'wets' in 9 and 'does not wet' in 0, while guessing that metals alone are wetted gets 50. No nitride, silica or passivated face was among these. The search can miss a form's lowest cluster, and the slab, its mesh or a sheet's cell can be too small. A search of twice the effort from another seed, on 25 random pairs whose surface mostly stays intact, ended over 0.1 eV lower for 8 of 129 structures and as much higher for 1 (by at most 1.2 eV, or 11% of that one's binding against free atoms). It found 6 forms that the first hadn't, and missed 3. With a denser mesh (and a metal one layer thicker) or a wider sheet, the binding per atom of 12 clusters of four against free atoms moved by at most 0.09 eV (2%). Heaped less flat moved by at most 0.11 eV (10% of its mean size), but for one case whose new search missed the lowest heap, by 2.0 eV."], "members": [{"member": "2 atoms", "note": "The cluster that the energies use lies wholly beneath the slab's top layer, so they say nothing of how the metal binds to this surface or wets it. The surface reacts, and a lower structure may well have been missed.", "r²SCAN+rVV10": 1.03, "PBEsol": 0.6, "rev-vdW-DF2": 0.93}, {"member": "3 atoms", "note": "The cluster that the energies use lies wholly beneath the slab's top layer, so they say nothing of how the metal binds to this surface or wets it. The surface reacts, and a lower structure may well have been missed.", "r²SCAN+rVV10": 1.22, "PBEsol": 0.88, "rev-vdW-DF2": 1.14}], "agreement": {"margin": 0.04, "all methods": {"on_each_member's_sign": {"agree": 2, "disagree": 0}, "on_each_pair's_order": {"agree": 1, "disagree": 0}}, "PBEsol against r²SCAN+rVV10": {"on_each_member's_sign": {"agree": 2, "disagree": 0}, "on_each_pair's_order": {"agree": 1, "disagree": 0}, "mean_difference": -0.385, "mean_absolute_difference_as_percent_of_the_mean_size": 34.2, "mean_absolute_difference_in_changes_between_members_as_percent_of_their_mean_size": 47.4}, "rev-vdW-DF2 against r²SCAN+rVV10": {"on_each_member's_sign": {"agree": 2, "disagree": 0}, "on_each_pair's_order": {"agree": 1, "disagree": 0}, "mean_difference": -0.09, "mean_absolute_difference_as_percent_of_the_mean_size": 8.0, "mean_absolute_difference_in_changes_between_members_as_percent_of_their_mean_size": 10.5}}}]}